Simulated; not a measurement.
{"formula": "SrY2Si2S8", "space_group": "Cc", "property": "band gap", "method": {"name": "HSE06, without phonons or spin–orbit coupling, but for the values that name the coupling", "program": "dft", "known_error": "In our tests on 150 semiconductors to which it gave 1 to 4 eV, HSE06 missed the measured gap by 0.3 eV on average, and was up to about 1 eV too narrow in ionic ones."}, "notes": ["HSE06's band edges were sought on its k-mesh, at points where the ground state's bands lie at or near their edges, and where its own levels pointed to a narrower gap. So a place that symmetry doesn't fix is usually taken from those bands, and is only rough.", "Coordinates of k are in the reciprocal axes of the conventional cell."], "values": {"band_gap_eV": 3.84, "gap_type": "indirect, but nearly direct", "valence_top_at": "Γ", "conduction_bottom_at": "near k = (0.3, 0.39, −0.3)", "least_direct_gap_eV": 3.85, "least_direct_gap_at": "near k = (0.37, 0.42, −0.14)", "band_gap_with_spin_orbit_eV": 3.83}, "structure": {"cell": {"a": 15.244, "b": 9.079, "c": 10.101, "beta": 120.72}, "sites": [["Sr", "4a", 0, 0.0708, 0], ["Y", "4a", 0.1712, 0.4282, 0.4868], ["Y", "4a", 0.3264, 0.0986, 0.9985], ["Si", "4a", 0.0877, 0.2689, 0.7254], ["Si", "4a", 0.2572, 0.2358, 0.2692], ["S", "4a", 0.0019, 0.2708, 0.4801], ["S", "4a", 0.0067, 0.4047, 0.7957], ["S", "4a", 0.1062, 0.0594, 0.8255], ["S", "4a", 0.1115, 0.3221, 0.1937], ["S", "4a", 0.2369, 0.3472, 0.7951], ["S", "4a", 0.2665, 0.0166, 0.2068], ["S", "4a", 0.3235, 0.3634, 0.1637], ["S", "4a", 0.3341, 0.2437, 0.5143]], "relaxed_in": "r²SCAN", "starting_structure": "a guess, made by putting other elements into another crystal's structure, and relaxing or resizing it with learned potentials"}, "ground_state": {"method": "r²SCAN", "program": "dft", "energy_above_hull_meV_per_atom": 0, "band_gap_eV": 3.19, "magnetic_order": "none"}, "notes_on_the_results": {"notes": ["The gap with spin–orbit coupling is HSE06's, less the 0.01 eV that the coupling takes from the gap in r²SCAN on this structure."]}, "run_times": {"this_property": ["HSE06 single point with band energies (26 atoms, 12 k-points, bands at 5 k-points): 64 s on 16 vCPUs (AMD EPYC).", "r²SCAN+SOC single point with band energies (26 atoms, 16 k-points, with a search for the band edges over many further k-points): 2.9 min on 16 vCPUs (AMD EPYC).", "Together these used 63 vCPU-minutes.", "Of these, the runs added for a study of the band edges with spin–orbit coupling (methods run: r²SCAN+SOC) used 46 vCPU-minutes.", "A calculation may also rest on runs that weren't added for it."]}}